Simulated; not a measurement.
{"series": "Ordered monolayers: R = undecyl; bare Cu₂O(111); 3.23 molecules per nm²", "what_changes": "the head", "about": "These values are gathered from the members' own records, and the series may have further members that aren't given here. A pair of members is compared in the methods that have both. The methods disagree on it if two put it in opposite orders, each by more than any stated margin, and it's otherwise too close to tell if one is within that margin. Signs are counted likewise. A percentage is null where the mean size is within the margin. Agreement between methods doesn't show that they're right.", "quantities": [{"quantity": "the energy of the equation, per molecule, in eV", "methods_and_checks": ["Plane-wave PAW DFT in VASP 6.6.1, at 0 K with no vibrations. rev-vdW-DF2 relaxed the structures, and r²SCAN+rVV10, optB88-vdW and BEEF-vdW are single points on those. These calculations missed our marks against measured monolayers, as their changes of work function are off by 69 to 87%, mostly too negative, and their energies are unchecked. A second, harder search of 55 random layers found a packing over 0.1 eV lower for 3 of them, by up to 0.3 eV (16%). It moved their changes of work function, which depend strongly on the packing, by about 0.14 eV (12%) on average, and by up to 1.6 eV."], "members": [{"member": "R–COOH → RCOO* + H*", "note": "Protons moved as it relaxed. In each cell the molecules have given none to the face, where by the equation they give 1. The values are of the relaxed structure. One of the face's Cu has moved by 1.4 Å under the layer, and the values include that change of the face.", "rev-vdW-DF2": -2.28, "r²SCAN+rVV10": -2.38, "optB88-vdW": -2.7, "BEEF-vdW": -1.98}, {"member": "R–PO(OH)₂ → RPO₃H* + H*", "note": "One of the face's Cu has moved by 1.6 Å under the layer, and the values include that change of the face.", "rev-vdW-DF2": -2.93, "r²SCAN+rVV10": -3.09, "optB88-vdW": -3.41, "BEEF-vdW": -2.66}, {"member": "R–SH → RS* + H*", "note": "One of the face's Cu has moved by 1.7 Å under the layer, and the values include that change of the face.", "rev-vdW-DF2": -2.49, "r²SCAN+rVV10": -2.66, "optB88-vdW": -2.86, "BEEF-vdW": -2.24}], "agreement": {"margin": 0.1, "all methods": {"on_each_member's_sign": {"agree": 3, "disagree": 0}, "on_each_pair's_order": {"agree": 3, "disagree": 0}}, "r²SCAN+rVV10 against rev-vdW-DF2": {"on_each_member's_sign": {"agree": 3, "disagree": 0}, "on_each_pair's_order": {"agree": 3, "disagree": 0}, "mean_difference": -0.143, "mean_absolute_difference_as_percent_of_the_mean_size": 5.6, "mean_absolute_difference_in_changes_between_members_as_percent_of_their_mean_size": 10.8}, "optB88-vdW against rev-vdW-DF2": {"on_each_member's_sign": {"agree": 3, "disagree": 0}, "on_each_pair's_order": {"agree": 3, "disagree": 0}, "mean_difference": -0.423, "mean_absolute_difference_as_percent_of_the_mean_size": 16.5, "mean_absolute_difference_in_changes_between_members_as_percent_of_their_mean_size": 16.9}, "BEEF-vdW against rev-vdW-DF2": {"on_each_member's_sign": {"agree": 3, "disagree": 0}, "on_each_pair's_order": {"agree": 3, "disagree": 0}, "mean_difference": 0.273, "mean_absolute_difference_as_percent_of_the_mean_size": 10.6, "mean_absolute_difference_in_changes_between_members_as_percent_of_their_mean_size": 7.7}}}, {"quantity": "the change of work function, in eV", "methods_and_checks": ["Plane-wave PAW DFT in VASP 6.6.1, at 0 K with no vibrations. rev-vdW-DF2 relaxed the structures, and r²SCAN+rVV10, optB88-vdW and BEEF-vdW are single points on those. These calculations missed our marks against measured monolayers, as their changes of work function are off by 69 to 87%, mostly too negative, and their energies are unchecked. A second, harder search of 55 random layers found a packing over 0.1 eV lower for 3 of them, by up to 0.3 eV (16%). It moved their changes of work function, which depend strongly on the packing, by about 0.14 eV (12%) on average, and by up to 1.6 eV."], "members": [{"member": "R–COOH → RCOO* + H*", "note": "Protons moved as it relaxed. In each cell the molecules have given none to the face, where by the equation they give 1. The values are of the relaxed structure. One of the face's Cu has moved by 1.4 Å under the layer, and the values include that change of the face.", "rev-vdW-DF2": -1.24, "r²SCAN+rVV10": -1.29, "optB88-vdW": -1.24, "BEEF-vdW": -1.16}, {"member": "R–PO(OH)₂ → RPO₃H* + H*", "note": "One of the face's Cu has moved by 1.6 Å under the layer, and the values include that change of the face.", "rev-vdW-DF2": -0.73, "r²SCAN+rVV10": -0.72, "optB88-vdW": -0.72, "BEEF-vdW": -0.6}, {"member": "R–SH → RS* + H*", "note": "One of the face's Cu has moved by 1.7 Å under the layer, and the values include that change of the face.", "rev-vdW-DF2": -1.28, "r²SCAN+rVV10": -1.25, "optB88-vdW": -1.28, "BEEF-vdW": -1.16}], "agreement": {"margin": 0.3, "all methods": {"on_each_member's_sign": {"agree": 3, "disagree": 0}, "on_each_pair's_order": {"agree": 2, "disagree": 0, "too_close_to_tell": 1}}, "r²SCAN+rVV10 against rev-vdW-DF2": {"on_each_member's_sign": {"agree": 3, "disagree": 0}, "on_each_pair's_order": {"agree": 2, "disagree": 0, "too_close_to_tell": 1}, "mean_difference": -0.00333, "mean_absolute_difference_as_percent_of_the_mean_size": 2.8, "mean_absolute_difference_in_changes_between_members_as_percent_of_their_mean_size": 14.5}, "optB88-vdW against rev-vdW-DF2": {"on_each_member's_sign": {"agree": 3, "disagree": 0}, "on_each_pair's_order": {"agree": 2, "disagree": 0, "too_close_to_tell": 1}, "mean_difference": 0.00333, "mean_absolute_difference_as_percent_of_the_mean_size": 0.3, "mean_absolute_difference_in_changes_between_members_as_percent_of_their_mean_size": 1.8}, "BEEF-vdW against rev-vdW-DF2": {"on_each_member's_sign": {"agree": 3, "disagree": 0}, "on_each_pair's_order": {"agree": 2, "disagree": 0, "too_close_to_tell": 1}, "mean_difference": 0.11, "mean_absolute_difference_as_percent_of_the_mean_size": 10.2, "mean_absolute_difference_in_changes_between_members_as_percent_of_their_mean_size": 9.1}}}]}